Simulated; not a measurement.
{"formula": "Sc3RhGa5", "space_group": "P-62m", "property": "Bader charges", "method": {"name": "r²SCAN, with Bader's analysis of the density", "program": "our DFT code", "known_error": "In our tests on over 100 crystals, our DFT code's and VASP's mean charges of an element differed by 0.01 e in the median, and by about 0.3 e at most, in perchlorates, where our DFT code's match a calculation with all the electrons."}, "notes": ["Sites are numbered by element in the order of the structure's list, and are given only where an element's atoms differ by 0.05 e or more.", "A Bader charge is not an oxidation state: in a salt it's usually smaller, and in an alloy it also counts how the atoms share the space.", "Our own script averages the atoms' charges, and gives any maximum of the density on a bond between two like atoms of a non-metal or metalloid to those atoms.", "Electrons between the atoms, as in an electride, count as an atom's unless the density has a maximum there."], "values": {"mean_charges_e": {"Sc": 1.53, "Rh": -1.4, "Ga": -0.64}, "charges_of_unlike_sites_e": {"Ga1": -1.29, "Ga2": -0.21}, "mean_basin_volumes_Å3": {"Sc": 11.7, "Rh": 21.8, "Ga": 19.7}}, "structure": {"cell": {"a": 6.618, "c": 4.097}, "sites": [["Sc", "3f", 0.4158, 0, 0], ["Rh", "1a", 0, 0, 0], ["Ga", "2d", "1/3", "2/3", 0.5], ["Ga", "3g", 0.7578, 0, 0.5]], "relaxed_in": "r²SCAN", "starting_structure": "a guess, made by putting other elements into another crystal's structure, and relaxing or resizing it with learned potentials"}, "ground_state": {"method": "r²SCAN", "program": "our DFT code", "energy_above_hull_meV_per_atom": 0, "magnetic_order": "none"}, "run_times": {"this_property": ["Our DFT code, r²SCAN single point with Bader charges (9 atoms, 768 k-points): 38 s on 4 vCPUs (AMD EPYC)."]}}